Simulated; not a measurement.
{"step": "CH2C* → CH2* + C*", "face": "D0₂₃-ZrAl₃(110)", "method": "r²SCAN+rVV10 single points in two plane-wave PAW programs, our DFT code and VASP 6.6.1 (at 600 eV, mostly on its GW or hard potentials, with real-space projectors and from a rough start in RPBE), on a saddle and the minima on its two sides, as rev-vdW-DF2 made them from a learned potential's path. They share the slab of 84 atoms, the k-mesh and the smearing. Both values are without spin, so that they can be compared. rev-vdW-DF2 found no moment at the saddle, though r²SCAN may have a lower, magnetic state. The minima needn't be the lowest states of the reactants and products, and a star marks what is adsorbed. This tests the programs, and says nothing of the functional's own error.", "bonded": {"before": "C to 3 Al and 1 Zr; C to 1 Al", "top": "C to 3 Al and 1 Zr; C to 2 Al", "after": "C to 3 Al and 1 Zr; C to 2 Al"}, "top_above_the_minimum_before_it_eV": {"our DFT code": 1.22, "VASP": 1.214, "difference": "0.006 eV, 0.5% of their mean size"}, "top_above_the_minimum_after_it_eV": {"our DFT code": 1.34, "VASP": 1.328, "difference": "0.012 eV, 0.9% of their mean size"}, "run_times": ["r²SCAN+rVV10 single point on a slab in our DFT code, with a search for lower electronic states, 3 runs (88 atoms): 107 to 340 s each on 16 vCPUs (AMD EPYC, Intel Xeon)."]}